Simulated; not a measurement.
{"reaction": "AlH(CH3)2 + CH3 → Al(CH3)2 + CH4", "what": "Abstraction in the gas: CH3 takes H from Al.", "about": "One reaction of two uncharged molecules in the gas. The first is a precursor for atomic layer or chemical vapour deposition, a fragment of one or the product of its earlier exchanges, and the other a co-reactant, etchant, by-product or radical that it may meet. Such reactions run where doses overlap, and are only analogues of those on a surface. The reaction was listed by rule, so the same pair may react faster in another way, and its molecules may never have been made. Each is taken as a monomer, though some, such as BH3 and many of Al's, dimerise. Formulas show which atoms are joined, and no multiple bonds.", "method": {"program": "PySCF 2.15.1, in Gaussian basis sets with density fitting. Elements beyond Kr have scalar-relativistic core potentials, and lighter ones no relativity.", "search": "The learned potential OrbMol-v2 searched each molecule's shapes, conformers and spins. It sought the path from random guesses with the bonds half made, and by drawing the free molecules together, and followed each saddle down on both sides. Isomers of one complex are taken to interconvert freely.", "structures": "The lowest few forms of each molecule and the lowest path's saddles were relaxed in ωB97X-D3(BJ), in def2-TZVP with def2-SVP on C and H. So were that path's intermediates, and the reactants' complex and the deepest one where the potential binds them by over 34 kJ/mol, in one whole spin. That functional also gave the harmonic vibrations (by finite differences), the dipoles, the Mayer bond orders and the Hirshfeld charges, whose free atoms are spherical, spin-restricted Hartree–Fock ones.", "energies": "Single points on those structures in def2-TZVPD, with no counterpoise correction. ωB97M-V is the main method, and each molecule has the spin that is lowest in it. Open shells are unrestricted, and so is a singlet saddle, pair's complex or molecule with a partly filled d shell, where ωB97X-D3(BJ) finds that lower. Those states were tested for stability only in that functional, from which the others start. The d⁰ molecules of Cr, Ru and Os were tested too, unless a doubt says otherwise, but are taken as open shells only where all four functionals prefer that by 8 kJ/mol or more, since exact exchange favours it. Other singlet molecules are restricted and untested. r²SCAN has no exact exchange, and usually puts barriers too low. Spin–orbit coupling is left out, but for the levels of free O, OH and halogen atoms, which are from separate first-order PBE0 runs in our DFT code.", "CCSD(T)": "On restricted Hartree–Fock orbitals with a frozen core, in def2-TZVPP, plus MP2's change on going to def2-QZVPP. It isn't extrapolated to a complete basis. Transition metals' outer s and p shells, and the d shells of Ga to Br and In to I, are correlated in these valence bases with no counterpoise correction, which overbinds their saddles and complexes (by up to 26 kJ/mol, or 39%, in a few tests in MP2).", "thermal_terms": "Ideal gases at 1 bar, of rigid rotors with unscaled harmonic vibrations, each in one conformer. The entropy of modes under about 100 cm⁻¹ is damped by Grimme's formula. All the methods share these terms.", "rates": "Transition-state theory from the free reactants over each saddle, with Eckart's tunnelling. That is in series with their meeting, as hard spheres 5 Å across, and with the products' parting, by detailed balance with such a meeting (or for a single product, with its falling apart at kT/h). They're forward rates, in the limit of high pressure, with any complex in a steady state. An error of 10 kJ/mol changes one eightfold at 300 °C. The shared entropies' error can be tenfold too, and isn't in the spread."}, "known_errors": ["Against measurements on small molecules, ωB97M-V missed three of our five marks. Its reaction enthalpies are off by 7 kJ/mol on average (8%) in 27 cases with no transition metal, which passed, and by 20 (24%) in 14 with one, which missed. Its 16 rates of abstraction are off threefold on average, which passed. Its 12 other rates are off twentyfold, and their changes between like cases by 106%, which missed. The worst are its only two of transition metals: Ti(NMe2)4 with NH3 is ten million times too slow, for no known reason, and Fe(CO)4 with H2, which changes spin, 20,000 times too fast. Its 20 activation energies are off by 7 kJ/mol (42%), which missed. In that order CCSD(T), which lacks that Ti case, is off by 6%, 16%, elevenfold, eightfold and 21%. Four more cases have no calculated rate. Nearly all the rates are of silanes and germanes, and none is of Mo, W, Ru, Rh or Ir, nor of an exchange between centres, a silylation, an addition to an oxo or a transfer of O.", "In 47 random cases with a rate, most of them small, a separate search from other random starts gave one over ten times higher in 1 (2%), by 300,000 times, and over ten times lower in 2.", "DFT refines only the potential's lowest saddle for a stage, unless that fails. "], "molecules": {"AlH(CH3)2": {"spin": "singlet", "reacting_bonds": ["Al–H 1.59 Å, order 0.94"], "charges_e": ["Al +0.55"], "dipole_D": 0.75, "symmetry_number": 2}, "CH3": {"spin": "doublet", "dipole_D": 0.0, "symmetry_number": 6}, "Al(CH3)2": {"spin": "doublet", "charges_e": ["Al +0.37"], "dipole_D": 0.54, "symmetry_number": 2}, "CH4": {"spin": "singlet", "reacting_bonds": ["C–H 1.10 Å, order 1.00"], "dipole_D": 0.0, "symmetry_number": 12}}, "reaction_enthalpy_at_298_K_kJ_mol": {"ωB97M-V": -75.3, "PW6B95-D3(BJ)": -89.1, "PBE0-D3(BJ)": -90.1, "r²SCAN-D4": -79.0, "CCSD(T)": -78.5, "range": "14.8 kJ/mol, 18% of their mean size", "signs": "agree"}, "of_which_zero_point_kJ_mol": 20.7, "reaction_entropy_at_298_K_J_mol_K": -15.3, "ωB97M-V_reaction_free_energy_at_1_bar_kJ_mol": {"100 °C": -69.6, "200 °C": -67.8, "300 °C": -65.7, "400 °C": -63.4}, "paths": [{"whole_spin": "doublet", "tries": 264, "path": "The lowest found. A lower one may exist.", "stages": [{"saddle_between": "the reactants' complex and the products' complex, by descents in DFT", "imaginary_mode_cm-1": "1204i", "enthalpy_over_the_free_reactants_at_298_K_kJ_mol": {"ωB97M-V": 9.4, "PW6B95-D3(BJ)": -1.4, "PBE0-D3(BJ)": -9.9, "r²SCAN-D4": -6.7, "CCSD(T)": 13.8, "range": "23.7 kJ/mol, 288% of their mean size", "signs": "differ"}, "of_which_zero_point_kJ_mol": 13.7, "entropy_at_298_K_J_mol_K": -140.8, "parting": ["Al–H 1.65 Å, order 0.66"], "forming": ["C–H 1.51 Å, order 0.33"], "other_bonds_between_the_two": ["Al–C 2.24 Å, order 0.53"], "charge_on_the_first_reactants_atoms_e": -0.02, "spin_on_them": 0.63, "structure_Å": "Al 0.00 0.00 0.00; C 1.50 -0.94 -0.81; H 1.58 -1.97 -0.42; H 1.41 -1.01 -1.91; H 2.47 -0.45 -0.60; C -0.33 0.17 1.92; H -0.32 -0.81 2.41; H 0.43 0.79 2.42; H -1.31 0.63 2.13; H -1.22 0.48 -1.01; C -1.86 -0.88 -0.89; H -2.84 -0.53 -0.54; H -1.54 -1.76 -0.30; H -1.86 -1.13 -1.96"}], "lowest_complexes_found": [{"what": "the reactants' complex", "enthalpy_over_the_free_reactants_at_298_K_kJ_mol": {"ωB97M-V": -25.0, "PW6B95-D3(BJ)": -29.2, "PBE0-D3(BJ)": -29.1, "r²SCAN-D4": -29.9, "range": "4.9 kJ/mol, 17% of their mean size", "signs": "agree"}, "entropy_at_298_K_J_mol_K": -121.7, "parting": ["Al–H 1.60 Å, order 0.94"], "forming": ["C–H 3.03 Å, order 0.00"], "other_bonds_between_the_two": ["Al–C 2.48 Å, order 0.35"], "charge_on_the_first_reactants_atoms_e": -0.18, "spin_on_them": 0.18}]}], "rates": {"°C": [100, 200, 300, 400], "log10_rate_constant_cm3_per_molecule_and_s": {"ωB97M-V": [-14.7, -14.4, -14.2, -14.0], "PW6B95-D3(BJ)": [-13.4, -13.4, -13.3, -13.2], "PBE0-D3(BJ)": [-12.4, -12.5, -12.6, -12.6], "r²SCAN-D4": [-12.8, -12.9, -12.9, -12.8], "CCSD(T)": [-15.3, -14.9, -14.6, -14.3], "range": [2.9, 2.4, 2.0, 1.7]}, "ωB97M-V_log10_chance_per_collision": [-5.5, -5.3, -5.1, -4.9], "ωB97M-V_limited_at_300_°C_by": "a saddle", "ωB97M-V_tunnelling_factor_at_the_highest_saddle": [2.3, 1.7, 1.4, 1.3]}, "run_times": ["search over shapes, conformers and spins, with the learned potential OrbMol-v2, 4 runs (4 to 10 atoms): 9 to 23 s each on 4 vCPUs (AMD EPYC, Intel Xeon).", "ωB97X-D3(BJ) relaxations and vibrations, and single points in four functionals, in PySCF, 4 runs (4 to 10 atoms): 15 to 219 s each on 4 vCPUs (AMD EPYC).", "search for a reaction's path, with the learned potential OrbMol-v2, 2 runs (14 atoms): 296 to 545 s each on 16 vCPUs (AMD EPYC).", "ωB97X-D3(BJ) saddle search and vibrations, and single points in four functionals, in PySCF (14 atoms): 969 s on 4 vCPUs (Intel Xeon).", "ωB97X-D3(BJ) relaxation of a complex, its vibrations, and single points in four functionals, in PySCF (14 atoms): 510 s on 4 vCPUs (Intel Xeon).", "CCSD(T) in a triple-zeta basis, and MP2 in that and a quadruple-zeta one, in PySCF (14 atoms): 1,026 s on 16 vCPUs (AMD EPYC).", "CCSD(T) in a triple-zeta basis, and MP2 in that and a quadruple-zeta one, in PySCF, 3 runs (4 to 10 atoms): 7 to 158 s each on 4 vCPUs (AMD EPYC).", "CCSD(T) in a triple-zeta basis, and MP2 in that and a quadruple-zeta one, in PySCF (9 atoms): 197 s on 8 vCPUs (AMD EPYC)."]}